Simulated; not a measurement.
{"material": "I-4 InPS₄(100) on P-4m2 InGaAs₂(001) [zincblende (100)]", "family": "junctions of semiconductors and insulators", "design": {"substrate": "InGaAs2", "film": "InPS4", "fit": 1}, "method": "One abrupt interface between two stoichiometric slabs in vacuum, at 0 K, with the film strained to the substrate. Indices are on the axes of each space group's standard setting. Each crystal was relaxed beforehand in r²SCAN+rVV10 in VASP. The learned potential PET-MAD ranked its faces and endings, and with D3 chose the arrangement, and but for magnetic metals and some other magnets set the film's thinning and inner displacements and each slab's far face, which DFT holds as they are. r²SCAN+rVV10 in our DFT code (PAW, 480 eV, dipole correction) relaxed up to 6 Å on each side of the interface, and the same atoms of each slab alone, for up to three pairs of endings. The values are those of the pair with the highest work of separation less the cost of its two cuts, which is the potential's less what the bare slabs gain in DFT. Band edges are those of the unstrained bulk crystals in HSE06, plus any spin–orbit shift from r²SCAN in VASP, lined up by the atoms' potentials in each slab's middle, and followed to the interface along any field there.", "check_against_measurements": {"summary": "The valence offsets were compared with published measurements on 103 pairs, whatever face was measured, and the conduction offsets on 40, many of them derived from measured gaps. They were 0.91 and 0.93 eV off (root mean square). Half of the valence offsets were within 0.38 eV, but 19 missed by over 1 eV, and the worst by 3.9 eV. Sorted afterwards, those with a face that is said to be made neutral by a partly filled plane, or with a warning of a field, did no better than predicting no change, and those with a gap of over 6 eV were about 1.2 eV off. The work and the dipole are unchecked. About a fifth of the library was added after this comparison: most of its magnets, ordered alloys and semimetals, every crystal of over 24 atoms, and those with Pr, Nd or a noble gas.", "properties": {"valence offset": {"bar": "missed, with a mean error in a change of 0.92 eV, against a bar of 0.35 and 1.76 for predicting no change", "least_change_taken_as_resolved": "0.95 eV"}, "conduction offset": {"bar": "missed, with a mean error in a change of 0.70 eV, against a bar of 0.35 and 1.42 for predicting no change", "least_change_taken_as_resolved": "0.95 eV"}}}, "warnings": ["Under this face, InGaAs₂'s ordered cell has planes with unlike shares of In and Ga, where a random alloy's are alike. So its bare levels and the values belong to this ordering and ending, and needn't be the alloy's.", "InGaAs₂ is a small ordered cell, which stands for a crystal whose mixed atoms are usually disordered. Its gap and band edges may differ from a random one's by a few tenths of an eV.", "Nothing tests how far the two crystals would react in time, or whether this interface could be grown. Other faces, endings or oxygen contents can give very different values."], "caution": "Some of these results are doubtful; see the notes after them.", "substrate": {"formula": "InGaAs2", "space_group": "P-4m2", "lattice_lengths_A": [4.129, 4.129, 5.929], "face": "(001)", "cells_in_the_ending": 2, "outer_planes_before_relaxing": "In, As₂ at 1.6 Å, Ga₂ at 3.0 Å", "on_the_relaxed_bare_face": "each element's outermost atom lies at a depth of 0.0 Å for In, 0.3 Å for As and 1.8 Å for Ga", "hse06_gap_eV": 0.56, "r2scan_rvv10_gap_without_spin_orbit_coupling_eV": 0.33, "spin_orbit_coupling_included": true, "bare_ionisation_energy_eV": 4.52, "bare_electron_affinity_eV": 3.97}, "film": {"formula": "InPS4", "space_group": "I-4", "lattice_lengths_A": [5.637, 5.637, 9.058], "face": "(100)", "cells_in_the_ending": 1, "outer_planes_before_relaxing": "S₂, InP at 1.3 Å, S₂ at 2.6 Å, S₂ at 2.9 Å (the cut goes through a plane of S₃, and leaves it partly filled, with S₂)", "on_the_relaxed_bare_face": "each element's outermost atom lies at a depth of 0.0 Å for S, 1.2 Å for P and 1.8 Å for In", "note": "The lattice lengths are the unstrained crystal's, and the bare levels the strained film's.", "hse06_gap_eV": 3.47, "r2scan_rvv10_gap_without_spin_orbit_coupling_eV": 2.81, "spin_orbit_coupling_included": true, "bare_ionisation_energy_eV": 7.09, "bare_electron_affinity_eV": 3.62}, "fit": "2 cells of InPS₄(100) on 6 of InGaAs₂(001), with [010] along [110], in 102.3 Å² and 180 atoms; the film is strained by +3.6% and −3.3% in the plane and +0.5% along its normal", "values": {"valence_offset_eV": -2.17, "conduction_offset_eV": 0.73, "work_of_separation_J_per_m2": 0.33, "shortest_distance_across_A": 2.55, "interface_dipole_eV": 0.39, "alignment": "straddling (type I), with the lower conduction edge in InGaAs₂ and the higher valence edge in InGaAs₂"}, "standard_errors": {"work_of_separation_J_per_m2": 0.07, "valence_offset_eV": 0.27, "conduction_offset_eV": 0.27, "interface_dipole_eV": 0.45, "shortest_distance_across_A": 0.02}, "definitions": {"valence_offset_eV": "The film's valence edge less the substrate's.", "conduction_offset_eV": "The film's conduction edge less the substrate's.", "work_of_separation_J_per_m2": "The energy to part the interface into two relaxed slabs, with the film still strained.", "shortest_distance_across_A": "The shortest distance between an atom of the substrate and one of the film.", "interface_dipole_eV": "How far joining raises the film's levels against the substrate's, from where a common vacuum level puts them.", "standard_errors": "Rough allowances for tied endings, a field in a slab, charge in r²SCAN's bands or a semimetal's gap on the k-mesh. They aren't statistical, and leave out the method's own error."}, "search": ["the learned potential PET-MAD, with D3's dispersion, relaxed 32 placings of 2 pairs of endings, and has a work of separation of 0.32 J/m² for this one", "InGaAs₂(001) is made neutral by a partly filled outer plane, and ends, before relaxing and in 2 cells of its face, in In, As₂ at 1.6 Å, Ga₂ at 3.0 Å", "InPS₄ ends, before relaxing and in one cell of its face, in S₂, InP at 1.3 Å, S₂ at 2.6 Å, S₂ at 2.9 Å (the cut goes through a plane of S₃, and leaves it partly filled, with S₂)", "InGaAs₂'s indices are on its ordered cell's axes, and its (001) is the (100) face of its parent zincblende"], "other_endings": ["in the same DFT with InGaAs₂ ending in Ga, As₂ at 1.4 Å, In₂ at 3.0 Å, which ranks 0.11 J/m² behind: valence offset −2.71 eV, conduction offset +0.20 eV, dipole −0.51 eV and work of separation 0.18 J/m², with a bare ionisation energy of 4.89 eV for InGaAs₂ and S–Ga nearest across (its joined cell's furthest atom, of S, moved 1.37 Å; less sure, for a rearranged joined cell and a rearranged bare slab)", "another pair of endings ties with the first, in this ranking or in the potential's alone, so its values could have come first"], "bonding": "shortest distance across 2.55 Å (S–In, the film's atom first); contacts within 1.17 times their covalent radii and 0.7 Å of both atoms' shortest: S–In 2.9 per nm² at 2.55–2.69 Å, In–In 1.0 per nm² at 2.87 Å", "structure": {"cell_A": [[4.129, 4.129, 0.0], [-12.386, 12.386, 0.0], [0.0, 0.0, 57.6]], "symbols": "In As As Ga Ga As As In In As As Ga Ga As As In In As As Ga Ga As As In In As As Ga Ga As As In In As As Ga Ga As As In In As As Ga Ga As As In In As As Ga Ga As As In In As As Ga Ga As As In In As As Ga Ga As As In In As As Ga Ga As As In In As As Ga Ga As As In In As As Ga Ga As As In S S In P S S S S In P S S S S In P S S S S In P S S S S In P S S S S In P S S S S In P S S S S In P S S S S In P S S S S In P S S S S In P S S S S In P S S S S In P S S S S In P S S", "substrate_atoms": 96, "positions_from_the_learned_potential_A": [[-0.0, 0.0, 7.1], [0.0, 5.79, 7.36], [0.0, 2.47, 7.35], [-2.07, 6.19, 8.8], [2.06, 6.19, 8.8], [2.08, 4.13, 10.2], [-2.08, 4.13, 10.2], [0.0, 0.0, 11.8], [-0.0, 4.13, 11.8], [0.0, 6.19, 13.4], [-0.0, 2.06, 13.4], [-2.06, 6.19, 14.76], [-2.06, 2.06, 14.76], [2.06, 4.13, 16.13], [-2.06, 4.13, 16.13], [0.0, 0.0, 17.73], [-0.0, 4.13, 17.73], [0.0, 6.19, 19.33], [-0.0, 2.06, 19.33], [-2.06, 6.19, 20.69], [-2.06, 2.06, 20.69], [2.06, 4.13, 22.06], [-2.06, 4.13, 22.06], [0.0, 0.0, 23.66], [-0.0, 4.13, 23.66], [-0.05, 6.16, 25.21], [-0.07, 2.07, 25.26], [-2.14, 6.17, 26.57], [1.97, 6.13, 26.65], [2.11, 4.15, 28.18], [-2.67, 4.08, 27.9], [-0.36, 4.47, 29.01], [-4.13, 4.13, 7.1], [-4.13, 9.92, 7.36], [-4.13, 6.6, 7.35], [-6.19, 10.32, 8.8], [-2.06, 10.32, 8.8], [-2.05, 8.26, 10.2], [-6.2, 8.26, 10.2], [-0.0, 8.26, 11.8], [-4.13, 8.26, 11.8], [-4.13, 10.32, 13.4], [-4.13, 6.19, 13.4], [-6.19, 10.32, 14.76], [-6.19, 6.19, 14.76], [-2.06, 8.26, 16.13], [-6.19, 8.26, 16.13], [-0.0, 8.26, 17.73], [-4.13, 8.26, 17.73], [-4.13, 10.32, 19.33], [-4.13, 6.19, 19.33], [-6.19, 10.32, 20.69], [-6.19, 6.19, 20.69], [-2.06, 8.26, 22.06], [-6.19, 8.26, 22.06], [-0.0, 8.26, 23.66], [-4.13, 8.26, 23.66], [-4.04, 10.32, 25.26], [-4.17, 6.21, 25.21], [-6.05, 10.32, 26.69], [-6.13, 6.25, 26.71], [-1.7, 8.21, 27.94], [-6.26, 8.3, 28.17], [-3.92, 8.26, 29.41], [-8.26, 8.26, 7.1], [-8.26, 14.05, 7.36], [-8.26, 10.73, 7.35], [-10.32, 14.45, 8.8], [-6.19, 14.45, 8.8], [-6.18, 12.38, 10.2], [-10.33, 12.38, 10.2], [-4.13, 12.39, 11.8], [-8.26, 12.39, 11.8], [-8.26, 14.45, 13.4], [-8.26, 10.32, 13.4], [-10.32, 14.45, 14.76], [-6.19, 14.45, 14.76], [-6.19, 12.39, 16.13], [-10.32, 12.39, 16.13], [-4.13, 12.39, 17.73], [-8.26, 12.39, 17.73], [-8.26, 14.45, 19.33], [-8.26, 10.32, 19.33], [-10.32, 14.45, 20.69], [-6.19, 14.45, 20.69], [-6.19, 12.39, 22.06], [-10.32, 12.39, 22.06], [-4.13, 12.39, 23.66], [-8.26, 12.39, 23.66], [-8.3, 14.46, 25.26], [-8.15, 10.32, 25.24], [1.98, 2.13, 26.68], [-10.28, 10.33, 26.54], [-5.73, 12.45, 27.98], [-10.63, 12.38, 27.94], [-8.18, 12.35, 28.66], [-9.33, 13.35, 50.5], [-9.86, 10.08, 50.25], [-1.83, 8.26, 48.7], [-9.39, 11.72, 49.26], [-7.5, 11.82, 48.33], [-10.71, 12.02, 47.7], [-8.05, 8.16, 47.74], [-4.05, 9.02, 47.49], [-7.49, 10.17, 46.38], [-3.91, 10.72, 46.4], [-6.37, 6.86, 45.25], [-5.47, 10.72, 45.05], [-9.06, 13.32, 44.91], [-9.27, 10.07, 44.65], [-2.35, 9.17, 43.56], [-9.08, 11.78, 43.56], [-7.37, 11.99, 42.46], [-10.63, 11.75, 42.22], [-8.02, 8.16, 42.07], [-4.11, 9.03, 41.81], [-7.51, 10.2, 40.73], [-3.92, 10.75, 40.72], [-6.34, 6.83, 39.63], [-5.47, 10.72, 39.38], [-9.06, 13.32, 39.24], [-9.27, 10.07, 38.98], [-2.35, 9.17, 37.9], [-9.08, 11.78, 37.89], [-7.37, 11.99, 36.79], [-10.64, 11.76, 36.56], [-8.0, 8.1, 36.33], [-4.03, 9.02, 36.03], [-7.42, 10.16, 35.11], [-3.86, 10.72, 34.92], [-6.38, 6.87, 33.71], [-5.49, 10.69, 33.65], [-9.27, 13.27, 33.75], [-9.27, 10.06, 33.31], [-2.57, 9.34, 31.75], [-9.13, 11.85, 32.24], [-7.46, 12.04, 31.16], [-10.82, 11.83, 31.09], [-3.14, 7.16, 50.5], [-3.66, 3.89, 50.25], [-8.02, 14.46, 48.7], [-3.2, 5.53, 49.26], [-1.3, 5.63, 48.33], [-4.52, 5.82, 47.7], [-1.86, 1.96, 47.74], [2.14, 2.83, 47.49], [-1.3, 3.98, 46.38], [2.29, 4.53, 46.4], [-0.18, 0.67, 45.25], [0.72, 4.52, 45.05], [-2.86, 7.13, 44.91], [-3.08, 3.87, 44.65], [-8.54, 15.36, 43.56], [-2.89, 5.59, 43.56], [-1.18, 5.8, 42.46], [-4.44, 5.56, 42.22], [-1.83, 1.97, 42.07], [2.08, 2.84, 41.81], [-1.31, 4.01, 40.73], [2.27, 4.56, 40.72], [-0.15, 0.64, 39.63], [0.72, 4.52, 39.38], [-2.86, 7.13, 39.24], [-3.08, 3.87, 38.98], [-8.54, 15.36, 37.9], [-2.89, 5.59, 37.89], [-1.18, 5.8, 36.79], [-4.43, 5.55, 36.54], [-1.92, 2.13, 36.31], [2.05, 2.94, 36.19], [-1.35, 4.16, 34.92], [2.25, 4.64, 35.07], [-0.11, 0.71, 34.07], [0.79, 4.55, 33.66], [-2.46, 7.31, 33.38], [-2.79, 4.02, 32.89], [-7.77, 15.03, 33.11], [-2.51, 5.84, 31.99], [-0.75, 6.08, 30.94], [-4.17, 5.93, 30.72]], "relaxed_positions_A": [[-0.0, 0.0, 7.1], [0.0, 5.79, 7.36], [0.0, 2.47, 7.35], [-2.07, 6.19, 8.8], [2.06, 6.19, 8.8], [2.08, 4.13, 10.2], [-2.08, 4.13, 10.2], [0.0, 0.0, 11.8], [0.0, 4.13, 11.8], [0.0, 6.19, 13.4], [0.0, 2.06, 13.4], [-2.06, 6.19, 14.76], [-2.06, 2.06, 14.76], [2.06, 4.13, 16.13], [-2.06, 4.13, 16.13], [0.0, 0.0, 17.73], [0.0, 4.13, 17.73], [0.0, 6.19, 19.33], [0.0, 2.06, 19.33], [-2.06, 6.19, 20.69], [-2.06, 2.06, 20.69], [2.06, 4.13, 22.06], [-2.06, 4.13, 22.06], [0.0, 0.0, 23.66], [0.0, 4.13, 23.66], [-0.06, 6.15, 25.2], [-0.1, 2.07, 25.28], [-2.12, 6.18, 26.56], [1.92, 6.07, 26.64], [2.01, 4.13, 28.21], [-2.75, 4.06, 27.87], [-0.47, 4.42, 29.06], [-4.13, 4.13, 7.1], [-4.13, 9.92, 7.36], [-4.13, 6.6, 7.35], [-6.19, 10.32, 8.8], [-2.06, 10.32, 8.8], [-2.05, 8.26, 10.2], [-6.2, 8.26, 10.2], [0.0, 8.26, 11.8], [-4.13, 8.26, 11.8], [-4.13, 10.32, 13.4], [-4.13, 6.19, 13.4], [-6.19, 10.32, 14.76], [-6.19, 6.19, 14.76], [-2.06, 8.26, 16.13], [-6.19, 8.26, 16.13], [0.0, 8.26, 17.73], [-4.13, 8.26, 17.73], [-4.13, 10.32, 19.33], [-4.13, 6.19, 19.33], [-6.19, 10.32, 20.69], [-6.19, 6.19, 20.69], [-2.06, 8.26, 22.06], [-6.19, 8.26, 22.06], [0.0, 8.26, 23.66], [-4.13, 8.26, 23.66], [-4.01, 10.32, 25.27], [-4.14, 6.23, 25.2], [-6.04, 10.34, 26.69], [-6.08, 6.29, 26.7], [-1.61, 8.23, 27.91], [-6.14, 8.31, 28.19], [-3.82, 8.28, 29.46], [-8.26, 8.26, 7.1], [-8.26, 14.05, 7.36], [-8.26, 10.73, 7.35], [-10.32, 14.45, 8.8], [-6.19, 14.45, 8.8], [-6.18, 12.38, 10.2], [-10.33, 12.38, 10.2], [-4.13, 12.39, 11.8], [-8.26, 12.39, 11.8], [-8.26, 14.45, 13.4], [-8.26, 10.32, 13.4], [-10.32, 14.45, 14.76], [-6.19, 14.45, 14.76], [-6.19, 12.39, 16.13], [-10.32, 12.39, 16.13], [-4.13, 12.39, 17.73], [-8.26, 12.39, 17.73], [-8.26, 14.45, 19.33], [-8.26, 10.32, 19.33], [-10.32, 14.45, 20.69], [-6.19, 14.45, 20.69], [-6.19, 12.39, 22.06], [-10.32, 12.39, 22.06], [-4.13, 12.39, 23.66], [-8.26, 12.39, 23.66], [-8.3, 14.46, 25.27], [-8.14, 10.33, 25.25], [1.96, 2.11, 26.67], [-10.27, 10.32, 26.55], [-5.71, 12.46, 28.0], [-10.63, 12.38, 27.97], [-8.17, 12.37, 28.61], [-9.33, 13.36, 50.5], [-9.85, 10.09, 50.26], [-1.82, 8.27, 48.71], [-9.39, 11.73, 49.27], [-7.49, 11.83, 48.34], [-10.7, 12.03, 47.71], [-8.05, 8.17, 47.75], [-4.04, 9.03, 47.5], [-7.49, 10.18, 46.39], [-3.9, 10.73, 46.41], [-6.36, 6.87, 45.26], [-5.46, 10.73, 45.06], [-9.05, 13.33, 44.91], [-9.27, 10.07, 44.66], [-2.34, 9.18, 43.57], [-9.08, 11.79, 43.56], [-7.36, 12.0, 42.47], [-10.63, 11.76, 42.23], [-8.02, 8.17, 42.08], [-4.11, 9.04, 41.82], [-7.5, 10.21, 40.74], [-3.92, 10.76, 40.73], [-6.33, 6.84, 39.63], [-5.46, 10.73, 39.39], [-9.05, 13.33, 39.25], [-9.27, 10.07, 38.99], [-2.34, 9.18, 37.9], [-9.08, 11.79, 37.9], [-7.36, 12.0, 36.8], [-10.63, 11.77, 36.56], [-7.99, 8.12, 36.38], [-4.06, 9.03, 36.09], [-7.44, 10.16, 35.1], [-3.86, 10.74, 34.97], [-6.35, 6.86, 33.8], [-5.47, 10.7, 33.67], [-9.27, 13.26, 33.75], [-9.3, 10.04, 33.33], [-2.59, 9.35, 31.83], [-9.12, 11.83, 32.23], [-7.46, 12.02, 31.15], [-10.82, 11.78, 31.07], [-3.14, 7.17, 50.5], [-3.66, 3.9, 50.26], [-8.01, 14.47, 48.71], [-3.2, 5.54, 49.27], [-1.3, 5.64, 48.34], [-4.51, 5.83, 47.71], [-1.86, 1.97, 47.75], [2.15, 2.84, 47.5], [-1.29, 3.98, 46.39], [2.29, 4.54, 46.41], [-0.17, 0.68, 45.26], [0.73, 4.53, 45.06], [-2.86, 7.14, 44.91], [-3.07, 3.88, 44.66], [-8.53, 15.37, 43.57], [-2.88, 5.6, 43.56], [-1.17, 5.81, 42.47], [-4.43, 5.57, 42.23], [-1.82, 1.98, 42.08], [2.09, 2.85, 41.82], [-1.31, 4.02, 40.74], [2.28, 4.57, 40.73], [-0.14, 0.65, 39.63], [0.73, 4.53, 39.39], [-2.86, 7.14, 39.25], [-3.07, 3.88, 38.99], [-8.53, 15.37, 37.9], [-2.88, 5.6, 37.9], [-1.17, 5.81, 36.8], [-4.43, 5.55, 36.54], [-1.93, 2.13, 36.34], [2.03, 2.94, 36.22], [-1.36, 4.15, 34.93], [2.25, 4.64, 35.1], [-0.09, 0.7, 34.11], [0.79, 4.54, 33.68], [-2.48, 7.3, 33.44], [-2.86, 4.03, 32.96], [-7.79, 15.02, 33.09], [-2.54, 5.84, 32.04], [-0.77, 6.03, 31.01], [-4.16, 5.94, 30.74]], "largest_force_eV_per_A": 0.039}, "notes_on_the_results": {"known_limit": "Our DFT code often warns that a k-mesh, which is shifted off Γ, lacks the crystal's symmetry. For 107 bulk crystals with that warning, the HSE06 gaps were within 0.1 eV of VASP's. Its effect on the slabs is untested. ", "warnings": ["InGaAs₂'s bare levels, and so the dipole, are those of its partly filled plane, and may be far from a real surface's. So may the line-up, where the crystals hardly bond.", "InPS₄'s bare levels, and so the dipole, are those of its partly filled plane, and may be far from a real surface's. So may the line-up, where the crystals hardly bond."]}, "run_times": ["structure search with the learned potential PET-MAD and D3 (180 atoms): 352 s on 16 vCPUs (AMD EPYC).", "r²SCAN+rVV10 potentials and edges of a bulk crystal in our DFT code, 2 runs (4 to 6 atoms): 6 to 9 s each on 16 vCPUs (AMD EPYC).", "HSE06 band edges of a bulk crystal in our DFT code, 2 runs (4 to 6 atoms): 7 to 31 s each on 16 vCPUs (AMD EPYC, Intel Xeon).", "r²SCAN+rVV10 relaxation of a slab in our DFT code, 5 runs (84 to 180 atoms): 196 to 1,215 s each on 16 vCPUs (Intel Xeon).", "r²SCAN+rVV10 single point of a slab in our DFT code, 5 runs (84 to 180 atoms): 63 to 412 s each on 16 vCPUs (Intel Xeon)."]}